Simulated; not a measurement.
{"formula": "LaAu8Al2", "space_group": "P-1", "property": "Bader charges", "method": {"name": "r²SCAN, with Bader's analysis of the density", "program": "our DFT code", "known_error": "In our tests on over 100 crystals, our DFT code's and VASP's mean charges of an element differed by 0.01 e in the median, and by about 0.3 e at most, in perchlorates, where our DFT code's match a calculation with all the electrons."}, "notes": ["Sites are numbered by element in the order of the structure's list, and are given only where an element's atoms differ by 0.05 e or more.", "A Bader charge is not an oxidation state: in a salt it's usually smaller, and in an alloy it also counts how the atoms share the space.", "Our own script averages the atoms' charges, and gives any maximum of the density on a bond between two like atoms of a non-metal or metalloid to those atoms.", "Electrons between the atoms, as in an electride, count as an atom's unless the density has a maximum there.", "The values leave out spin–orbit coupling."], "caution": "The crystal's structure or ground state is in some doubt; see the notes after the results.", "structure": {"cell": {"a": 5.466, "b": 5.564, "c": 8.32, "alpha": 93.84, "beta": 107.94, "gamma": 117.54}, "sites": [["La", "1a", 0, 0, 0], ["Au", "2i", 0.2014, 0.0928, 0.4082], ["Au", "2i", 0.2093, 0.5847, 0.3118], ["Au", "2i", 0.3394, 0.6464, 0.003], ["Au", "2i", 0.3491, 0.8671, 0.7055], ["Al", "2i", 0.3042, 0.3893, 0.7094]], "relaxed_in": "r²SCAN", "starting_structure": "a guess, made by putting other elements into another crystal's structure, and relaxing or resizing it with learned potentials"}, "values": {"mean_charges_e": {"La": 1.73, "Au": -0.7, "Al": 1.93}, "charges_of_unlike_sites_e": {"Au1": -0.77, "Au2": -0.55, "Au3": -0.88, "Au4": -0.59}, "mean_basin_volumes_Å3": {"La": 20.2, "Au": 21.6, "Al": 6.8}}, "ground_state": {"method": "r²SCAN", "program": "our DFT code", "energy_above_hull_meV_per_atom": 0, "magnetic_order": "none"}, "notes_on_the_results": {"notes": ["The remaining notes are on the crystal's structure and ground state.", "The crystal's relaxation moved far from the starting structure."]}, "run_times": {"this_property": ["Our DFT code, r²SCAN single point with Bader charges (11 atoms, 450 k-points): 25 s on 16 vCPUs (AMD EPYC)."]}}